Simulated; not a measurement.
{"property": "nucleation of a metal on a surface: a small cluster, flat against heaped", "metal": "Sn", "atoms": 6, "substrate": "Rh(111)", "series": ["Sn clusters on Rh(111), by the number of atoms", "Clusters of 6 atoms on Rh(111), by the metal", "Clusters of 6 Sn atoms, by the substrate"], "slab": "The slab was cut from the bulk crystal, and its lowest 32 atoms are held. Its cell has 64 atoms.", "method": "Plane-wave PAW DFT, with a dipole correction, a 3×3 k-mesh and 0.15 eV of Gaussian smearing, from which the energies are extrapolated to none. PBEsol (cutoff 420 eV) chose the structures. r²SCAN+rVV10 (450 eV) and RPBE (420 eV) relaxed those again wherever they give a value, with no wider search. Each of these has its own lattice constant. In the DFT code each final energy had a search for lower electronic states with collinear spins, which doesn't try every magnetic order. There is no spin–orbit, zero-point or thermal term, and no vibrations were calculated. The free atom is in each method's lowest state, which needn't be the real atom's.", "search": "The learned potentials PET-MAD-S v1.6.0 and PET-OMat-S v1.0.0 (with D3) relaxed 220 random, grown and altered starts, and any that split or came within 4.3 Å of its periodic image was dropped. PBEsol at 420 eV on a 2×2 k-mesh shifted off Γ began to relax 11 of their low structures, and went on with 5, of which 4 had the full settings. A potential also chose some of the relaxations' steps, but every structure here ends on DFT's own forces (at most 0.06 eV/Å, or 0.08 in the other relaxed methods).", "definitions": "A cluster is heaped if an atom sits on top of others, or stands over 1.2 Å above one and clearly further from the slab, so an upright one counts. Any other is called flat, and can be tilted, puckered or even three-dimensional. Either may be a saddle. One under which a bond of the slab has parted counts apart, as reacted. Reactions, alloying and defects weren't searched for. But for their difference, the energies are of the lower of flat and heaped, and a positive binding is a gain.", "known_errors": "This method missed our own marks against measurements. In r²SCAN+rVV10, dimers' binding on metals had a median error of 47% (0.09 eV; always guessing the measured median gives 34%), too strong in 6 of 14, with the right sign in 10 of 11 changes over 0.1 eV. Lone atoms' binding, nearly all on metals, had a median error of 26% (0.53 eV; always guessing the measured median gives 15%), too strong in 21 of 26, with the right sign in 48 of 62 changes over 0.1 eV. Whether the flat cluster of six is the lower gave the observed wetting in 50 of 59 pairs, and wrongly said 'wets' in 9 and 'does not wet' in 0, while guessing that metals alone are wetted gets 50. No nitride, silica or passivated face was among these. A search of twice the effort from another seed, on 25 random pairs of this sort, ended over 0.1 eV lower for 8 of 129 structures and as much higher for 1 (by at most 1.2 eV, or 11% of that one's binding against free atoms). It found 6 forms that the first hadn't, and missed 3. With a denser mesh (and a metal one layer thicker) or a wider sheet, the binding per atom of 12 clusters of four against free atoms moved by at most 0.09 eV (2%). Heaped less flat moved by at most 0.11 eV (10% of its mean size), but for one case whose new search missed the lowest heap, by 2.0 eV.", "doubts": ["Some of these results are doubtful; see the notes after them."], "energies_eV": {"heaped less flat, for the whole cluster (positive if flat is lower)": {"PBEsol": 1.79, "r²SCAN+rVV10": 1.91, "RPBE": 1.58}, "binding per atom, against lone adatoms": {"PBEsol": 0.07, "r²SCAN+rVV10": 0.08, "RPBE": 0.02}, "binding of the last atom, against a lone adatom": {"PBEsol": 0.01, "r²SCAN+rVV10": 0.02, "RPBE": -0.08}, "binding per atom, against free atoms": {"PBEsol": 5.09, "r²SCAN+rVV10": 5.0, "RPBE": 4.09}, "binding against two clusters, of 4 and 2 atoms": {"PBEsol": -0.04, "r²SCAN+rVV10": 0.01, "RPBE": -0.15}, "binding against two clusters, of 3 and 3 atoms": {"PBEsol": 0.0, "r²SCAN+rVV10": 0.02, "RPBE": -0.15}}, "agreement_on_the_sign": {"heaped less flat, for the whole cluster (positive if flat is lower)": "all 3 methods agree", "binding per atom, against lone adatoms": "too close to tell, as a value is within 0.04 eV of zero"}, "structures_in_PBEsol": {"surface_cell_ang": [[10.69, 0.0], [5.35, 9.26]], "flat": {"shape": "planar", "raised_atoms": 0, "distances_between_neighbours_ang": [3.07, 3.07, 3.23, 3.23, 3.24, 3.24], "each_atom's_nearest_in_the_slab_ang": ["Rh 2.62, Rh 2.70, Rh 2.70", "Rh 2.63, Rh 2.69, Rh 2.69", "Rh 2.62, Rh 2.70, Rh 2.70", "Rh 2.61, Rh 2.70, Rh 2.70", "Rh 2.56, Rh 2.74, Rh 2.83", "Rh 2.56, Rh 2.74, Rh 2.83"], "heights_over_the_clean_slab's_highest_atom_but_H_ang": [2.23, 2.25, 2.23, 2.22, 2.24, 2.24], "largest_move_of_a_slab_atom_but_H_ang": 0.11, "bader_charge_e": 2.5, "atoms'_Hirshfeld_moments_muB": [0.0, 0.0, 0.0, 0.0, 0.0, 0.0], "moment_of_the_cell_muB": 0.0, "work_function_eV": 4.53, "binding_within_the_cluster_lifted_off_and_frozen_eV": 12.0, "binding_of_that_frozen_cluster_to_the_slab_eV": 18.54, "distance_to_its_periodic_image_ang": 4.6, "atoms_from_its_middle_ang": ["Sn 2.53 -1.78 -0.01", "Sn -1.48 -0.85 0.01", "Sn -0.27 3.08 -0.01", "Sn 2.54 1.46 -0.01", "Sn -0.13 -3.61 0.01", "Sn -3.19 1.69 0.01"], "nearest_slab_atoms_ang": ["Rh -4.32 2.17 -2.24", "Rh -0.27 -4.83 -2.24", "Rh 3.76 2.17 -2.21", "Rh -0.26 4.51 -2.20", "Rh 3.78 -2.48 -2.20", "Rh -0.25 -0.14 -2.19", "Rh -2.96 -0.16 -2.12", "Rh -1.62 -2.49 -2.12", "Rh 1.08 -2.47 -2.17", "Rh -1.60 2.17 -2.17", "Rh 1.07 2.17 -2.17", "Rh 2.41 -0.16 -2.17"]}, "heaped": {"shape": "three-dimensional", "raised_atoms": 1, "distances_between_neighbours_ang": [3.03, 3.03, 3.06, 3.08, 3.14, 3.16, 3.22, 3.29, 3.32], "each_atom's_nearest_in_the_slab_ang": ["Rh 2.55, Rh 2.72, Rh 2.73", "Rh 2.59, Rh 2.69, Rh 2.70", "Rh 2.61, Rh 2.61, Rh 2.80", "Rh 2.55, Rh 2.71, Rh 2.75", "Rh 4.37", "Rh 2.55, Rh 2.70, Rh 2.77"], "heights_over_the_clean_slab's_highest_atom_but_H_ang": [2.2, 2.23, 2.19, 2.2, 4.24, 2.21], "largest_move_of_a_slab_atom_but_H_ang": 0.11, "bader_charge_e": 2.07, "atoms'_Hirshfeld_moments_muB": [0.0, 0.0, 0.0, 0.0, 0.0, 0.0], "moment_of_the_cell_muB": 0.0, "work_function_eV": 4.2, "binding_within_the_cluster_lifted_off_and_frozen_eV": 13.47, "binding_of_that_frozen_cluster_to_the_slab_eV": 15.29, "distance_to_its_periodic_image_ang": 4.4, "atoms_from_its_middle_ang": ["Sn -0.90 2.18 -0.34", "Sn -0.81 -1.11 -0.32", "Sn -3.59 -2.73 -0.36", "Sn 2.26 2.20 -0.35", "Sn 0.73 0.57 1.69", "Sn 2.33 -1.11 -0.33"], "nearest_slab_atoms_ang": ["Rh 3.41 2.83 -2.53", "Rh 3.39 -1.85 -2.53", "Rh -2.05 2.84 -2.53", "Rh -2.02 -1.84 -2.49", "Rh -4.70 -1.80 -2.53", "Rh -3.33 -4.18 -2.51", "Rh -0.68 0.49 -2.48", "Rh 0.69 -1.84 -2.44", "Rh 2.03 0.49 -2.48", "Rh 0.67 2.82 -2.46"]}}, "lone_adatom": {"binding_against_the_free_atom_eV": {"PBEsol": 5.02, "r²SCAN+rVV10": 4.93, "RPBE": 4.07}, "in_PBEsol": {"each_atom's_nearest_in_the_slab_ang": ["Rh 2.62, Rh 2.63, Rh 2.63"], "heights_over_the_clean_slab's_highest_atom_but_H_ang": [2.12], "largest_move_of_a_slab_atom_but_H_ang": 0.07, "bader_charge_e": 0.56, "atoms'_Hirshfeld_moments_muB": [0.0], "moment_of_the_cell_muB": 0.0, "work_function_eV": 4.95}}, "free_atom's_unpaired_electrons": {"PBEsol": 2.0, "r²SCAN+rVV10": 2.0, "RPBE": 2.0}, "clean_slab_in_PBEsol": {"work_function_eV": 5.29}, "other_runs": "Those of the lone adatom, the clean slab and the other references are in this pair's record of two atoms, and each smaller cluster's in its own.", "notes_on_the_results": {"doubts": ["With 6 Sn a learned potential gave a lower structure that came too near its periodic image, such as an endless chain, so a larger cell may hold a lower and longer shape.", "The program questioned the state or energy of the flat cluster of 5 in r²SCAN+rVV10 (unconfirmed_state), the flat cluster of 5 in RPBE (unconfirmed_nonmagnetic_state), the heaped cluster of 5 in r²SCAN+rVV10 (unconfirmed_state), the flat cluster in r²SCAN+rVV10 (unconfirmed_state), the flat cluster in RPBE (unconfirmed_nonmagnetic_state), the heaped cluster in r²SCAN+rVV10 (unconfirmed_state) and the free atom in PBEsol (fractionally_occupied_shell).", "The clean slab is magnetic in r²SCAN+rVV10, which may be an artefact, and the energies there include whatever of that magnetism the metal quenches."]}, "run_times": ["search for a cluster's structures on the learned potential PET-MAD-S v1.6.0 (70 atoms): 514 s on 8 vCPUs (AMD EPYC).", "search for a cluster's structures on the learned potential PET-OMat-S v1.0.0 (70 atoms): 372 s on 8 vCPUs (AMD EPYC).", "PBEsol points of a first look at a cluster (first steps chosen on PET-MAD-S v1.6.0, corrected to them), in the DFT code, 4 runs (70 atoms): 17 to 33 s each on one H100.", "PBEsol points of a first look at a cluster (first steps chosen on PET-OMat-S v1.0.0, corrected to them), in the DFT code, 7 runs (70 atoms): 15 to 32 s each on one H100.", "PBEsol points that relax a cluster, with the search for lower states (first steps chosen on PET-OMat-S v1.0.0, corrected to them), in the DFT code, 4 runs (70 atoms): 24 to 38 s each on one H100.", "r²SCAN+rVV10 points that relax a cluster, with the search for lower states (first steps chosen on PET-OMat-S v1.0.0, corrected to them), in the DFT code, 2 runs (70 atoms): 92 to 123 s each on one H100.", "RPBE points that relax a cluster, with the search for lower states (first steps chosen on PET-OMat-S v1.0.0, corrected to them), in the DFT code, 2 runs (70 atoms): 27 to 40 s each on one H100.", "PBEsol single points of a cluster lifted off its slab, with the search for lower states, in the DFT code, 2 runs (6 atoms): 10 to 12 s each on one H100."]}